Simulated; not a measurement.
{"formula": "AgZn2GaTe4", "space_group": "I-42m", "property": "band gap", "method": {"name": "HSE06, without phonons or spin–orbit coupling, but for the values that name the coupling", "program": "dft", "known_error": "In our tests on 80 compounds of Cu or Ag, HSE06 missed the measured gap by 0.35 eV on average, and was usually too narrow."}, "notes": ["The change that spin–orbit coupling makes to the gap is from HSE06 made self-consistent with it."], "structure": {"cell": {"a": 6.201, "c": 12.104}, "sites": [["Ag", "2a", 0, 0, 0], ["Zn", "4d", 0, 0.5, 0.25], ["Ga", "2b", 0, 0, 0.5], ["Te", "8i", 0.2411, 0.2411, 0.3717]], "relaxed_in": "r²SCAN+rVV10", "starting_structure": "a guess, made by putting other elements into a structure that a learned potential had relaxed, and scaling its cell"}, "values": {"band_gap_eV": 1.74, "gap_type": "direct", "valence_top_at": "Γ", "conduction_bottom_at": "Γ", "least_direct_gap_eV": 1.74, "band_gap_with_spin_orbit_eV": 1.47, "least_direct_gap_with_spin_orbit_eV": 1.47}, "ground_state": {"method": "r²SCAN+rVV10", "program": "dft", "energy_above_hull_meV_per_atom": 5, "band_gap_eV": 1.26, "band_gap_with_spin_orbit_eV": 1.03, "magnetic_order": "none"}, "run_times": {"this_property": ["HSE06 single point with band energies (8 atoms, 75 k-points, bands at 3 k-points): 43 s on 16 vCPUs (AMD EPYC).", "HSE06 single point (8 atoms, 16 k-points): 8 s on 16 vCPUs (AMD EPYC).", "HSE06+SOC single point (8 atoms, 16 k-points): 32 s on 16 vCPUs (AMD EPYC).", "Together these used 22 vCPU-minutes."]}}